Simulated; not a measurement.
{"series": "Reactions with SiH2Cl2 in the gas: silylation, by its H–SiHCl2, at a precursor's Br", "what_changes": "the precursor, which may be a fragment of one or the product of its earlier exchanges, and may never have been made", "about": "These values are gathered from the members' own records, and the series may have further members that aren't given here. A pair of members is compared in the methods that have both. The methods disagree on it if two put it in opposite orders, each by more than any stated margin, and it's otherwise too close to tell if one is within that margin. Signs are counted likewise. A percentage is null where the mean size is within the margin. Agreement between methods doesn't show that they're right.", "quantities": [{"quantity": "the reaction's enthalpy at 298 K, in kJ/mol", "methods_and_checks": ["Single points in def2-TZVPD in PySCF, on ωB97X-D3(BJ) structures (or in a few cases ωB97X-V's) that the learned potential OrbMol-v2 proposed, with harmonic thermal terms. Each is one reaction of free molecules in the gas, which was listed by rule, and the pair may react faster in another way. Against measurements on small molecules, ωB97M-V missed three of our five marks. Its reaction enthalpies are off by 7 kJ/mol on average (8%) in 27 cases with no transition metal, which passed, and by 20 (24%) in 14 with one, which missed. Its 16 rates of abstraction are off threefold on average, which passed. Its 12 other rates are off twentyfold, and their changes between like cases by 106%, which missed. The worst are its only two of transition metals: Ti(NMe2)4 with NH3 is ten million times too slow, for no known reason, and Fe(CO)4 with H2, which changes spin, 20,000 times too fast. Its 20 activation energies are off by 7 kJ/mol (42%), which missed. In that order CCSD(T), which lacks that Ti case, is off by 6%, 16%, elevenfold, eightfold and 21%. Four more cases have no calculated rate. Nearly all the rates are of silanes and germanes, and none is of Mo, W, Ru, Rh or Ir, nor of an exchange between centres, a silylation, an addition to an oxo or a transfer of O."], "members": [{"member": "BBr3 + SiH2Cl2 → BBr2SiHCl2 + HBr", "ωB97M-V": 76.2, "PW6B95-D3(BJ)": 74.0, "PBE0-D3(BJ)": 69.3, "r²SCAN-D4": 74.7}, {"member": "MoBr4 + SiH2Cl2 → Mo(SiHCl2)Br3 + HBr (MoBr4 as a triplet) (Mo(SiHCl2)Br3 as a triplet)", "ωB97M-V": 78.5, "PW6B95-D3(BJ)": 84.5, "PBE0-D3(BJ)": 78.4, "r²SCAN-D4": 91.6}, {"member": "MoO2Br2 + SiH2Cl2 → MoO2(SiHCl2)Br + HBr", "note": "Its own record has doubts.", "ωB97M-V": 114.9, "PW6B95-D3(BJ)": 118.3, "PBE0-D3(BJ)": 114.3, "r²SCAN-D4": 129.2}, {"member": "NbBr5 + SiH2Cl2 → Nb(SiHCl2)Br4 + HBr", "note": "Its own record has doubts.", "ωB97M-V": 75.5, "PW6B95-D3(BJ)": 78.5, "PBE0-D3(BJ)": 79.1, "r²SCAN-D4": 98.0}, {"member": "ScBr3 + SiH2Cl2 → Sc(SiHCl2)Br2 + HBr", "note": "Its own record has doubts. ", "ωB97M-V": 151.1, "PW6B95-D3(BJ)": 147.2, "PBE0-D3(BJ)": 145.7, "r²SCAN-D4": 154.2}, {"member": "SiBr4 + SiH2Cl2 → SiHCl2SiBr3 + HBr", "ωB97M-V": 80.9, "PW6B95-D3(BJ)": 74.0, "PBE0-D3(BJ)": 66.7, "r²SCAN-D4": 74.3}, {"member": "TaBr5 + SiH2Cl2 → Ta(SiHCl2)Br4 + HBr", "note": "Its own record has doubts.", "ωB97M-V": 101.6, "PW6B95-D3(BJ)": 99.2, "PBE0-D3(BJ)": 100.1, "r²SCAN-D4": 115.4}, {"member": "TiBr4 + SiH2Cl2 → Ti(SiHCl2)Br3 + HBr", "ωB97M-V": 144.9, "PW6B95-D3(BJ)": 153.6, "PBE0-D3(BJ)": 150.9, "r²SCAN-D4": 171.9}, {"member": "WBr5 + SiH2Cl2 → W(SiHCl2)Br4 + HBr", "note": "Its own record has doubts.", "ωB97M-V": 54.7, "PW6B95-D3(BJ)": 56.3, "PBE0-D3(BJ)": 56.4, "r²SCAN-D4": 73.0}], "agreement": {"margin": 4.0, "all methods": {"on_each_member's_sign": {"agree": 9, "disagree": 0}, "on_each_pair's_order": {"agree": 27, "disagree": 3, "too_close_to_tell": 6}}, "PW6B95-D3(BJ) against ωB97M-V": {"on_each_member's_sign": {"agree": 9, "disagree": 0}, "on_each_pair's_order": {"agree": 29, "disagree": 2, "too_close_to_tell": 5}, "mean_difference": 0.811, "mean_absolute_difference_as_percent_of_the_mean_size": 4.3, "mean_absolute_difference_in_changes_between_members_as_percent_of_their_mean_size": 15.7}, "PBE0-D3(BJ) against ωB97M-V": {"on_each_member's_sign": {"agree": 9, "disagree": 0}, "on_each_pair's_order": {"agree": 29, "disagree": 2, "too_close_to_tell": 5}, "mean_difference": -1.93, "mean_absolute_difference_as_percent_of_the_mean_size": 4.6, "mean_absolute_difference_in_changes_between_members_as_percent_of_their_mean_size": 18.4}, "r²SCAN-D4 against ωB97M-V": {"on_each_member's_sign": {"agree": 9, "disagree": 0}, "on_each_pair's_order": {"agree": 27, "disagree": 2, "too_close_to_tell": 7}, "mean_difference": 11.6, "mean_absolute_difference_as_percent_of_the_mean_size": 13.7, "mean_absolute_difference_in_changes_between_members_as_percent_of_their_mean_size": 34.3}}}, {"quantity": "the enthalpy of the fastest path's highest saddle over the free reactants at 298 K, in kJ/mol", "methods_and_checks": ["Single points in def2-TZVPD in PySCF, on ωB97X-D3(BJ) structures (or in a few cases ωB97X-V's) that the learned potential OrbMol-v2 proposed, with harmonic thermal terms. Each is one reaction of free molecules in the gas, which was listed by rule, and the pair may react faster in another way. Against measurements on small molecules, ωB97M-V missed three of our five marks. Its reaction enthalpies are off by 7 kJ/mol on average (8%) in 27 cases with no transition metal, which passed, and by 20 (24%) in 14 with one, which missed. Its 16 rates of abstraction are off threefold on average, which passed. Its 12 other rates are off twentyfold, and their changes between like cases by 106%, which missed. The worst are its only two of transition metals: Ti(NMe2)4 with NH3 is ten million times too slow, for no known reason, and Fe(CO)4 with H2, which changes spin, 20,000 times too fast. Its 20 activation energies are off by 7 kJ/mol (42%), which missed. In that order CCSD(T), which lacks that Ti case, is off by 6%, 16%, elevenfold, eightfold and 21%. Four more cases have no calculated rate. Nearly all the rates are of silanes and germanes, and none is of Mo, W, Ru, Rh or Ir, nor of an exchange between centres, a silylation, an addition to an oxo or a transfer of O."], "members": [{"member": "BBr3 + SiH2Cl2 → BBr2SiHCl2 + HBr", "ωB97M-V": 153.0, "PW6B95-D3(BJ)": 141.8, "PBE0-D3(BJ)": 124.2, "r²SCAN-D4": 129.5}, {"member": "MoBr4 + SiH2Cl2 → Mo(SiHCl2)Br3 + HBr (MoBr4 as a triplet) (Mo(SiHCl2)Br3 as a triplet)", "ωB97M-V": 136.4, "PW6B95-D3(BJ)": 122.4, "PBE0-D3(BJ)": 109.2, "r²SCAN-D4": 115.9}, {"member": "MoO2Br2 + SiH2Cl2 → MoO2(SiHCl2)Br + HBr", "note": "Its own record has doubts.", "ωB97M-V": 167.3, "PW6B95-D3(BJ)": 159.3, "PBE0-D3(BJ)": 147.5, "r²SCAN-D4": 158.1}, {"member": "NbBr5 + SiH2Cl2 → Nb(SiHCl2)Br4 + HBr", "note": "Its own record has doubts.", "ωB97M-V": 119.2, "PW6B95-D3(BJ)": 109.0, "PBE0-D3(BJ)": 101.6, "r²SCAN-D4": 117.4}, {"member": "SiBr4 + SiH2Cl2 → SiHCl2SiBr3 + HBr", "ωB97M-V": 267.3, "PW6B95-D3(BJ)": 244.2, "PBE0-D3(BJ)": 231.7, "r²SCAN-D4": 236.6}, {"member": "TaBr5 + SiH2Cl2 → Ta(SiHCl2)Br4 + HBr", "note": "Its own record has doubts.", "ωB97M-V": 138.8, "PW6B95-D3(BJ)": 125.9, "PBE0-D3(BJ)": 119.0, "r²SCAN-D4": 133.9}, {"member": "TiBr4 + SiH2Cl2 → Ti(SiHCl2)Br3 + HBr", "ωB97M-V": 192.2, "PW6B95-D3(BJ)": 180.8, "PBE0-D3(BJ)": 170.9, "r²SCAN-D4": 187.4}, {"member": "WBr5 + SiH2Cl2 → W(SiHCl2)Br4 + HBr", "note": "Its own record has doubts.", "ωB97M-V": 108.3, "PW6B95-D3(BJ)": 98.4, "PBE0-D3(BJ)": 90.7, "r²SCAN-D4": 105.8}], "agreement": {"margin": 4.0, "all methods": {"on_each_member's_sign": {"agree": 8, "disagree": 0}, "on_each_pair's_order": {"agree": 25, "disagree": 1, "too_close_to_tell": 2}}, "PW6B95-D3(BJ) against ωB97M-V": {"on_each_member's_sign": {"agree": 8, "disagree": 0}, "on_each_pair's_order": {"agree": 27, "disagree": 0, "too_close_to_tell": 1}, "mean_difference": -12.6, "mean_absolute_difference_as_percent_of_the_mean_size": 7.9, "mean_absolute_difference_in_changes_between_members_as_percent_of_their_mean_size": 8.5}, "PBE0-D3(BJ) against ωB97M-V": {"on_each_member's_sign": {"agree": 8, "disagree": 0}, "on_each_pair's_order": {"agree": 27, "disagree": 0, "too_close_to_tell": 1}, "mean_difference": -23.5, "mean_absolute_difference_as_percent_of_the_mean_size": 14.6, "mean_absolute_difference_in_changes_between_members_as_percent_of_their_mean_size": 13.0}, "r²SCAN-D4 against ωB97M-V": {"on_each_member's_sign": {"agree": 8, "disagree": 0}, "on_each_pair's_order": {"agree": 25, "disagree": 1, "too_close_to_tell": 2}, "mean_difference": -12.2, "mean_absolute_difference_as_percent_of_the_mean_size": 7.6, "mean_absolute_difference_in_changes_between_members_as_percent_of_their_mean_size": 22.6}}}]}